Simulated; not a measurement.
{"formula": "Ra2GdOsO6", "space_group": "Fm-3m", "property": "magnetic ordering temperature, exchange couplings and magnons", "method": {"name": "r²SCAN linear response, with a classical Monte Carlo", "program": "The DFT code and UppASD 6.0.2"}, "notes": ["These values belong to the calculated collinear order, which may well not be the real one, and another order would have others.", "The spins are turned slightly, with all the electrons free to relax, and the energy is mapped on E = −Σ J e·e over pairs of unit vectors, so a positive J favours parallel spins.", "The model leaves out anisotropy, which can hold a collinear order against a small gain.", "The Curie–Weiss temperature is much rougher than an ordering temperature, and can have the wrong sign where couplings compete.", "A coupling's neighbours are the number of such pairs that an atom of its first site has, on average.", "The values leave out spin–orbit coupling.", "The remaining notes are on the crystal's structure and ground state.", "Nearly all the compounds of Ra from which the hull is built are copies of like elements' compounds, so a missing competing phase is likelier than usual.", "The magnetic orders were compared without spin–orbit coupling, which is strong on Os, and can change which is lowest.", "r²SCAN can choose the wrong magnetic order, or give one to a crystal that really has none."], "caution": "Some of these results are doubtful; see the notes after them.", "structure": {"cell": {"a": 8.517}, "sites": [["Ra", "8c", 0.25, 0.25, 0.25], ["Gd", "4a", 0, 0, 0], ["Os", "4b", 0.5, 0.5, 0.5], ["O", "24e", 0.2678, 0, 0]], "relaxed_in": "r²SCAN", "starting_structure": "a guess, made by putting other elements into another crystal's structure, with its cell estimated from like compounds, by learned potentials and a fit to DFT's volumes"}, "values": {"neel_temperature_K": null, "mean_field_temperature_K": null, "curie_weiss_temperature_K": -124, "model_keeps_the_order": false, "magnon_bandwidth_meV": null, "mean_spins_with_what_they_induce_μB": {"Gd": 6.98, "Os": 2.87}, "chief_couplings": [{"pair": "Gd–Os", "distance_Å": 4.26, "neighbours": 6, "spins": "67% opposed", "J_meV": -4.6}, {"pair": "Os–Os", "distance_Å": 6.02, "neighbours": 4, "spins": "parallel", "J_meV": -9.9}, {"pair": "Os–Os", "distance_Å": 6.02, "neighbours": 8, "spins": "opposed", "J_meV": -6.3}, {"pair": "Os–Os", "distance_Å": 8.52, "neighbours": 6, "spins": "parallel", "J_meV": 0.7}]}, "ground_state": {"method": "r²SCAN", "program": "dft", "energy_above_hull_meV_per_atom": 0, "magnetic_order": "antiferromagnetic", "kind_of_order_is_decided_in_this_method": null}, "notes_on_the_results": {"notes": ["In this calculation it is an insulator. The moment on O (0.13 μB) counts as induced, and not as a spin. Induced moments are by Hirshfeld's partitioning.", "All of one atom's couplings add up to: Gd +7.82, Os +22.4 meV. In such a sum each counts as positive where it favours this order. The model fades them out between 7 and 14 Å, and each sum is of the faded ones, though the chief couplings are given whole. Pairs that the crystal's symmetry relates have different couplings in this order, which no Heisenberg model on a rigid lattice would give. The couplings are therefore averaged, and then add up to: Gd +8.38, Os +42.3 meV. In the model, parallel spins lie 48 meV per spin above this order, with the structure held.", "In the model this order is stable against every small turn, so no spiral, canting or other order lies lower. That is for the averaged couplings. With those that were calculated, a small turn lowers this order's energy markedly, so a canted state or another order may lie lower.", "In a classical Monte Carlo (UppASD) it orders at 68 K, against 139 K in mean field. Near its ordering temperature its more weakly coupled spins have lost most of their order, which loosens the ties among the rest. So that temperature is from a second Monte Carlo, on a larger sample that is shaped for the stiffness left there. It is only an estimate, and may be the temperature at which the order spreads across one of that sample's layers. Couplings that oppose this order cancel 50% of those that favour it. The Monte Carlo's figure is sensitive to errors in that share.", "Magnons, by UppASD's linear spin-wave theory without anisotropy: their band is 48 meV wide, and long waves travel at 1.5 km/s in the fastest direction. The long waves' speed in the slowest direction couldn't be settled.", "Since the couplings that were calculated leave this order far from stable, neither its ordering temperatures nor its magnons count as values.", "The response is on a k-mesh of 108 points, with a smearing of 0.05 eV.", "With the same couplings, quantum spins that all had one S would have mean-field and Curie–Weiss temperatures (S + 1)/S times as large as these classical ones. But the model's moments differ in size, and if the real spins do too, no such factor holds.", "The remaining notes are on the crystal's structure and ground state.", "Whether the kind of order is decided isn't given, since it didn't pass our checks.", "Without a U, the gap in r²SCAN of a compound with moments on an open d shell can be several times too narrow."]}, "run_times": {"this_property": ["r²SCAN single point (20 atoms, 64 k-points, spin-polarised, light settings): 52 s on 4 vCPUs (Intel Xeon).", "r²SCAN single point with exchange couplings (20 atoms, 108 k-points, spin-polarised): 8.8 min on 8 vCPUs (Intel Xeon).", "UppASD, classical Heisenberg Monte Carlo temperature scan with the model's ground state and spin waves (4 spins and 292 couplings per cell, supercells of some thousands of spins): 98 s on 2 vCPUs (AMD EPYC).", "UppASD, classical Heisenberg Monte Carlo temperature scan on a larger sample (a supercell of some tens of thousands of spins): 14 min on 4 vCPUs (AMD EPYC).", "Together these used 2.2 vCPU-hours."]}}